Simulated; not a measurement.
{"formula": "Sr5SbP2", "space_group": "I4/mcm", "property": "a calculation that gave no result", "of": {"calculation": "magnetocrystalline anisotropy", "settings": {"functional": "r2SCAN", "self-consistent": false}}, "method": {"name": "magnetocrystalline anisotropy, for the crystal as relaxed in r²SCAN+rVV10", "program": "dft"}, "notes": ["The remaining notes are on the crystal's structure and ground state.", "r²SCAN+rVV10 can choose the wrong magnetic order, or give one to a crystal that really has none."], "caution": "The crystal's structure or ground state is in some doubt; see the notes after the results.", "structure": {"cell": {"a": 8.409, "c": 14.448}, "sites": [["Sr", "4c", 0, 0, 0], ["Sr", "16l", 0.1516, 0.6516, 0.1326], ["Sb", "4a", 0, 0, 0.25], ["P", "8h", 0.3428, 0.8428, 0]], "relaxed_in": "r²SCAN+rVV10", "starting_structure": "a guess, made by putting other elements into another crystal's structure, and relaxing or resizing it with learned potentials"}, "ground_state": {"method": "r²SCAN+rVV10", "program": "dft", "energy_above_hull_meV_per_atom": 0, "magnetic_order": "ferromagnetic", "kind_of_order_is_decided_in_this_method": false}, "notes_on_the_results": {"notes": ["The anisotropy is not settled, since in r²SCAN the moments shrink to 0.04 μB or less, from 0.04 in the ground state.", "The remaining notes are on the crystal's structure and ground state.", "The magnetic order is undecided, since a rougher run with opposed spins, which are slight within the atomic spheres, ended near or below parallel spins and wasn't followed up.", "In r²SCAN+rVV10, a gap as narrow as this crystal's is often half the real one, or less."]}, "run_times": {"this_calculation": ["r²SCAN single point with force-theorem magnetic anisotropy, stopped by an error (16 atoms, 32 k-points, spin-polarised): 40 s on 16 vCPUs (AMD EPYC).", "r²SCAN single point (16 atoms, 32 k-points, spin-polarised): 23 s on 4 vCPUs (AMD EPYC).", "Together these used 12 vCPU-minutes."]}}